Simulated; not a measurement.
{"subject": "Segregation of Pb to the Σ5 (310)[001] symmetric tilt boundary of Au (fcc)", "series": ["Guests at the Σ5 (310)[001] symmetric tilt boundary of Au (fcc), in which the guest changes", "Pb at the grain boundaries of Au (fcc), in which the boundary changes", "Pb at the Σ5 (310)[001] symmetric tilt boundary of fcc metals, in which the host changes"], "method": "Plane-wave PAW r²SCAN, at a cutoff of 420 eV, with no spin–orbit coupling, zero-point energy or entropy. The periodic cell has 74 sites and one guest for every 0.54 nm² of the boundary, 7.7 Å from its images. Its size is fixed, and its second boundary, whose atoms are held, is 12.4 Å away. The learned potential PET-MAD proposed forms at the boundary from 40 starts. r²SCAN relaxed 7 of those forms, mostly the likeliest to be lowest. The perfect crystal, in a cell of 108 sites, was searched likewise. The starts had the guest both on sites and in holes, and an atom that it replaces goes to the perfect crystal. The boundary has more symmetry than the whole cell, so some of the forms that were relaxed may be near copies. Only the lowest of any that match is listed. A guest beside a vacancy wasn't tried, and a large one may lie lower there. Relaxations ran to 0.015 eV/Å, looser than the program's default, on 6 k-points with a Gaussian smearing of 0.25 eV. Each energy is a single point on 43 k-points, at a smearing of 0.15 eV, with a search for lower electronic states, extrapolated to no smearing. In those the program solves a few k-points and interpolates to the rest, which isn't its default, and the search's trials take a coarser mesh. The other cells' meshes are about as dense. The other methods are such single points on r²SCAN's lowest structures, scaled to their own volume of Au: PBEsol (330 eV, lengths × 0.9893) and RPBE (330 eV, lengths × 1.0183). Neighbours are an element's atoms up to 1.25 times as far as its nearest. A segregation energy is a form's energy less that of the guest's lowest form in the perfect crystal, so a negative one means that the boundary binds it. Whether the guest would dissolve or precipitate isn't tested.", "known_errors": "In our tests on 14 cases in metals, twice the area moved the lowest segregation energy by 0.04 eV on average (6% of the mean size, and at most 0.20 eV), and the change in the work of separation by 0.05 eV on average (5% of the mean size, and at most 0.39 eV). Harder searches on other potentials found a form over 0.05 eV lower, in the bulk or at the boundary, in none of 40 random cases, and on the faces in 1 of 40.", "lab_check": "This sort missed its lab check, of segregation energies in metals. Differences between guests' enthalpies in one metal were off by 0.43 eV, or 139% of their measured size. The median of three of our higher-energy boundaries stood for a polycrystal. Ours is the lowest site's energy at 0 K, while a measurement is made hot, and averages over many sites.", "clean_boundary": {"method": "r²SCAN", "crystal": "fcc", "sigma": 5, "disorientation_deg": 36.87, "energy_J_m2": 0.393, "excess_volume_A": 0.33, "work_of_separation_J_m2": 1.78, "roomiest_hole_radius_A": 2.22, "roomiest_hole_radius_in_the_bulk_A": 2.06, "repeat_in_coincidence_cells": 2, "found_by": "A search of 6,749 trials on interatomic potentials, ranked by the learned PET-MAD, varied the grains' slide, the boundary's number of atoms and its repeat, at the crystal's composition. r²SCAN relaxed the lowest candidates, and this is the lowest of those that ended soundly, or the simplest that ties with it. Another form lies within 3% of its energy."}, "in_the_perfect_crystal": [{"form": "in place of Au", "r²SCAN": {"site_without_the_guest": {"neighbours": "12 Au at a mean 2.92 Å", "Voronoi_volume_A3": 17.5}, "guest_to_neighbours_A": {"Au": [2.99, 2.99, 2.99, 2.99, 2.99, 2.99, 2.99, 2.99, 2.99, 2.99, 3.0, 3.0]}, "guest_Voronoi_volume_A3": 19.0, "largest_move_of_the_host_A": 0.08, "guest_Bader_charge_e": 0.73}}], "at_the_boundary": [{"form": "in place of Au, 1.4 Å from the plane", "r²SCAN": {"site_without_the_guest": {"neighbours": "11 Au at a mean 2.94 Å", "Voronoi_volume_A3": 19.0}, "guest_off_that_site_A": 0.6, "guest_to_neighbours_A": {"Au": [2.95, 2.96, 2.98, 2.99, 2.99, 2.99, 3.02, 3.37, 3.41, 3.43, 3.47, 3.48, 3.5]}, "guest_Voronoi_volume_A3": 22.1, "largest_move_of_the_host_A": 1.28, "guest_Bader_charge_e": 0.79, "segregation_energy_eV": -0.95}}, {"form": "in place of Au, 0.4 Å from the plane (the roomiest site)", "r²SCAN": {"site_without_the_guest": {"neighbours": "10 Au at a mean 2.99 Å", "Voronoi_volume_A3": 20.1}, "guest_to_neighbours_A": {"Au": [2.95, 2.97, 2.97, 2.98, 2.98, 2.99, 3.05, 3.37, 3.41, 3.43, 3.45, 3.46, 3.46]}, "guest_Voronoi_volume_A3": 22.0, "largest_move_of_the_host_A": 0.21, "guest_Bader_charge_e": 0.79, "segregation_energy_eV": -0.93}}, {"form": "in place of Au, 1.3 Å from the plane", "r²SCAN": {"site_without_the_guest": {"neighbours": "10 Au at a mean 2.87 Å", "Voronoi_volume_A3": 18.7}, "guest_off_that_site_A": 0.51, "guest_to_neighbours_A": {"Au": [2.75, 2.86, 2.86, 3.02, 3.07, 3.18, 3.19, 3.21, 3.23, 3.36]}, "guest_Voronoi_volume_A3": 21.5, "largest_move_of_the_host_A": 0.63, "guest_Bader_charge_e": 0.79, "segregation_energy_eV": -0.65}}, {"form": "in place of Au, 0.4 Å from the plane", "r²SCAN": {"site_without_the_guest": {"neighbours": "10 Au at a mean 2.88 Å", "Voronoi_volume_A3": 18.1}, "guest_off_that_site_A": 0.67, "guest_to_neighbours_A": {"Au": [2.81, 2.82, 2.91, 2.91, 2.92, 2.94, 3.02, 3.07, 3.43, 3.49]}, "guest_Voronoi_volume_A3": 21.2, "largest_move_of_the_host_A": 0.97, "guest_Bader_charge_e": 0.77, "segregation_energy_eV": -0.58}}, {"form": "in place of Au, 2.9 Å from the plane (the tightest site)", "r²SCAN": {"site_without_the_guest": {"neighbours": "10 Au at a mean 2.82 Å", "Voronoi_volume_A3": 17.2}, "guest_to_neighbours_A": {"Au": [2.79, 2.79, 2.84, 2.88, 2.89, 2.9, 2.99, 3.0, 3.03, 3.03, 3.45]}, "guest_Voronoi_volume_A3": 18.8, "largest_move_of_the_host_A": 0.55, "guest_Bader_charge_e": 0.74, "segregation_energy_eV": -0.03}}], "lowest_form": {"segregation_energy_eV": {"r²SCAN": -0.95, "PBEsol": -1.03, "RPBE": -0.85}, "agreement": "The methods agree on the sign. In r²SCAN, PBEsol and RPBE the boundary binds the guest. They span 0.18 eV, or 17% of the largest."}, "cohesion": {"method": "The cell is parted at the weakest cut that was found for the clean boundary (others may be as weak) by 13 Å of vacuum, with a dipole correction, and relaxed. The change in the work of separation is the guest's energy on the faces less that in its lowest form at the boundary (Rice and Wang's measure), so a positive one strengthens it and a negative one embrittles it. This is ideal brittle parting, with no plasticity, and it matters only as far as the guest gathers there. r²SCAN relaxed 6 of the potential's forms on the faces.", "lab_check": "This sort passed its lab check, of the sign of a guest's effect on cohesion in metals. Most of those measurements are loose, and the size of the change is unchecked.", "with_the_guest_in_its_lowest_form_on_or_just_under_either_face": {"form": "in place of Au, 0.4 Å beyond the outermost plane of a face", "r²SCAN": {"site_without_the_guest": {"neighbours": "6 Au at a mean 2.79 Å"}, "guest_off_that_site_A": 0.45, "guest_to_neighbours_A": {"Au": [2.93, 2.94, 3.0, 3.01, 3.01, 3.03]}, "largest_move_of_the_host_A": 0.13, "guest_Bader_charge_e": 0.66, "change_in_work_function_eV": -0.64, "segregation_energy_eV": -1.58}, "change_in_work_of_separation_eV_per_guest": {"r²SCAN": -0.63, "PBEsol": -0.66, "RPBE": -0.37}, "at_this_coverage": {"r²SCAN": {"J_m2": -0.19, "percent_of_the_clean_work": -10.5}}, "agreement": "The methods agree on the sign. In r²SCAN, PBEsol and RPBE it lowers the work of separation of the boundary. They span 0.29 eV, or 44% of the largest."}, "with_the_guest_left_where_that_cut_finds_it": "That cut misses the guest, which stays 3.1 Å under a face."}, "structure": {"about": "The lowest form at the boundary, relaxed in r²SCAN, in Å, from the guest outwards. The boundary is normal to z.", "cell": [[4.124, 6.521, 0.0], [-4.124, 6.521, 0.0], [0.0, 0.0, 24.782]], "atoms": "Pb 0.00 0.00 0.00; Au -2.06 1.62 -1.35; Au 2.08 1.62 -1.35; Au 1.56 2.08 1.46; Au -1.55 2.09 1.47; Au -2.02 -2.20 -0.07; Au 2.04 -2.19 -0.06; Au 0.01 -2.20 2.07; Au 0.01 0.97 -3.23; Au -2.06 -0.36 2.69; Au 2.09 -0.36 2.69; Au -2.05 -0.97 -2.63; Au 2.07 -0.98 -2.63; Au 0.01 -2.89 -1.99; Au 0.01 1.45 3.60; Au 0.00 3.53 -1.91; Au 0.01 -4.43 0.47; Au 0.01 -1.11 4.69; Au 0.01 -1.63 -4.56; Au 0.01 4.51 1.82; Au -2.04 2.94 -3.92; Au 2.07 2.94 -3.92; Au -2.08 -3.01 3.91; Au 2.10 -3.01 3.92; Au -2.04 0.30 -5.20; Au 2.07 0.31 -5.20; Au -2.12 0.93 5.33; Au 2.15 0.93 5.33; Au 0.01 -4.96 3.25; Au 0.01 6.12 -0.67; Au 0.01 2.28 -5.87; Au 0.01 -5.57 -3.29; Au 0.02 2.90 5.97; Au 0.01 4.86 -4.58; Au 0.01 -3.65 5.94; Au -2.05 -1.69 6.58; Au 2.08 -1.69 6.58; Au 0.01 5.45 4.61; Au 0.02 -0.36 -7.14; Au 0.02 0.29 7.22; Au 0.02 -4.25 -5.84; Au -2.06 -2.31 -6.54; Au 2.09 -2.31 -6.53; Au -2.06 1.59 -7.75; Au 2.10 1.59 -7.75; Au -2.04 2.25 7.91; Au 2.07 2.25 7.92; Au 0.02 -2.31 8.56; Au 0.02 -3.01 -8.42; Au 0.02 3.58 -8.60; Au -2.14 -0.95 -9.07; Au 2.17 -0.96 -9.07; Au -1.97 -0.35 9.17; Au 2.01 -0.35 9.17; Au 0.02 6.18 -7.18; Au 0.02 4.17 8.52; Au 0.02 -6.27 7.27; Au 0.02 0.98 -9.68; Au 0.02 1.61 9.91; Au -2.20 2.61 -10.34; Au 2.24 2.61 -10.34; Au 0.01 -1.51 -10.79; Au 0.02 -4.86 9.77; Au -2.08 -2.96 10.57; Au 2.12 -2.96 10.57; Au 0.02 -1.00 11.24; Au -2.06 0.89 11.86; Au 2.10 0.89 11.86; Au -2.60 -1.59 -11.75; Au 0.01 -5.99 -10.56; Au 2.63 -1.59 -11.75; Au 0.02 5.63 10.88; Au 0.02 2.53 -12.13; Au 0.02 -3.73 12.34"}, "run_times": ["relaxations with the learned potential PET-MAD, which propose the guest's sites, 3 runs (74 to 108 atoms): 100 to 175 s each on 16 vCPUs (AMD EPYC).", "r²SCAN relaxation, 28 runs (74 to 109 atoms): 86 to 452 s each on 8 vCPUs (AMD EPYC).", "r²SCAN single point, with a search for lower electronic states, in the DFT code (108 atoms): 35 s on one H200.", "r²SCAN single point, with a search for lower electronic states, in the DFT code (108 atoms): 38 s on one H100.", "PBEsol stresses of the perfect crystal, for its lattice, in the DFT code (1 atoms): 5 s on 16 vCPUs (AMD EPYC).", "PBEsol single point, with a search for lower electronic states, in the DFT code, 2 runs (108 atoms): 21 to 23 s each on one H200.", "RPBE stresses of the perfect crystal, for its lattice, in the DFT code (1 atoms): 8 s on 16 vCPUs (AMD EPYC).", "RPBE single point, with a search for lower electronic states, in the DFT code, 2 runs (108 atoms): 15 to 17 s each on one H100.", "r²SCAN single point, with a search for lower electronic states, in the DFT code, 12 runs (74 to 75 atoms): 434 to 976 s each on 8 vCPUs (AMD EPYC).", "PBEsol single point, with a search for lower electronic states, in the DFT code, 5 runs (74 atoms): 197 to 440 s each on 8 vCPUs (AMD EPYC).", "RPBE single point, with a search for lower electronic states, in the DFT code, 5 runs (74 atoms): 201 to 460 s each on 8 vCPUs (AMD EPYC)."]}